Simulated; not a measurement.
{"series": "Local modes of C on a site of O paired with another defect, in β-Ga₂O₃", "what_changes": "the partner, with the pair's charge", "about": "These values are gathered from the members' own records, and the series may have further members that aren't given here. A pair of members is compared in the methods that have both. The methods disagree on it if two put it in opposite orders, each by more than any stated margin, and it's otherwise too close to tell if one is within that margin. Signs are counted likewise. A percentage is null where the mean size is within the margin. Agreement between methods doesn't show that they're right.", "quantities": [{"quantity": "the harmonic wavenumber of the highest local vibrational mode of the defect's light atoms and their neighbours, in cm⁻¹", "methods_and_checks": ["Plane-wave PAW DFT in VASP, by finite displacements, in cells of 64 to 224 sites. Each method relaxes the defect itself, on one fixed lattice. A mode counts as local only outside the host's phonon bands, so a defect with none may still vibrate faster than one whose mode lies in a gap between them. Another method's value is for the mode that is highest in r²SCAN, though it may not be that method's own highest. It's r²SCAN's value times their ratio, which may be from a smaller cell or fewer k-points. A small v is a vacancy. For modes of heavier atoms, r²SCAN passed a check against 45 measured lines in semiconductors, with none in an oxide. It found no mode for one. Its harmonic values of the rest were 2.0% off on average and 9% at worst, and its changes between defects in one host were 8% off, with the right sign in 269 of the 270 that were over 3%. HSE06 was about 2% off, and PBEsol and RPBE 3 to 4% too low."], "members": [{"member": "C_O–v_O(+2)", "note": "In r²SCAN it lies 2% above the host's phonon bands, but so near them that the longest longitudinal optical waves, which the cell lacks, may reach it. The light atom with the largest share is C (86%), which is nearest to O at 1.57 Å and Ga at 1.95 Å. Its form may be metastable in r²SCAN.", "r²SCAN": 825.0, "HSE06": 825.0, "PBEsol": 802.0, "RPBE": 819.0}, {"member": "C_O–v_O(-2)", "note": "In r²SCAN it lies 16% above the host's phonon bands. The light atom with the largest share is C (89%), which is nearest to Ga at 1.87 Å and Ga at 1.93 Å.", "r²SCAN": 935.0, "HSE06": 932.0, "PBEsol": 908.0, "RPBE": 932.0}, {"member": "C_O–Li_Ga(+2)", "note": "In r²SCAN it lies 67% above the host's phonon bands. The light atom with the largest share is C (66%), which is nearest to O at 1.28 Å and O at 1.30 Å. Its form may be metastable in r²SCAN.", "r²SCAN": 1349.0, "HSE06": 1417.0, "PBEsol": 1353.0, "RPBE": 1313.0}, {"member": "Be_Ga–C_O(+1)", "note": "In r²SCAN it lies 77% above the host's phonon bands. The light atom with the largest share is C (59%), which is nearest to O at 1.27 Å and Be at 1.68 Å.", "r²SCAN": 1430.0, "HSE06": 1497.0, "PBEsol": 1433.0, "RPBE": 1406.0}, {"member": "Be_Ga–C_O(+3)", "note": "In r²SCAN it lies 67% above the host's phonon bands. The light atom with the largest share is C (68%), which is nearest to O at 1.29 Å and O at 1.29 Å.", "r²SCAN": 1355.0, "HSE06": 1418.0, "PBEsol": 1371.0, "RPBE": 1338.0}, {"member": "C_O–C_O(+1)", "note": "In r²SCAN it lies 103% above the host's phonon bands. The light atom with the largest share is C (50%), which is nearest to C at 1.30 Å and Ga at 1.97 Å.", "r²SCAN": 1641.0, "HSE06": 1695.0, "PBEsol": 1612.0, "RPBE": 1609.0}, {"member": "C_O–C_O(+2)", "note": "In r²SCAN it lies 137% above the host's phonon bands. The light atom with the largest share is C (51%), which is nearest to C at 1.25 Å and Ga at 2.02 Å.", "r²SCAN": 1921.0, "HSE06": 1981.0, "PBEsol": 1873.0, "RPBE": 1871.0}, {"member": "C_O–C_O(-1)", "note": "In r²SCAN it lies 38% above the host's phonon bands. The light atom with the largest share is C (50%), which is nearest to C at 1.47 Å and Ga at 1.98 Å.", "r²SCAN": 1119.0, "HSE06": 1164.0, "PBEsol": 1123.0, "RPBE": 1120.0}, {"member": "C_O–C_O(-2)", "note": "In r²SCAN it lies 11% above the host's phonon bands. The light atom with the largest share is C (49%), which is nearest to C at 1.58 Å and Ga at 1.91 Å.", "r²SCAN": 902.0, "HSE06": 940.0, "PBEsol": 928.0, "RPBE": 923.0}, {"member": "C_O–N_O(+1)", "note": "In r²SCAN it lies 81% above the host's phonon bands. The light atom with the largest share is C (55%), which is nearest to N at 1.30 Å and Ga at 1.96 Å.", "r²SCAN": 1467.0, "HSE06": 1521.0, "PBEsol": 1464.0, "RPBE": 1452.0}, {"member": "C_O–N_O(+3)", "note": "In r²SCAN it lies 85% above the host's phonon bands. The light atom with the largest share is C (56%), which is nearest to N at 1.29 Å and O at 1.37 Å. Its form may be metastable in r²SCAN.", "r²SCAN": 1493.0, "HSE06": 1541.0, "PBEsol": 1472.0, "RPBE": 1454.0}, {"member": "C_O–N_O(-1)", "note": "In r²SCAN it lies 3% above the host's phonon bands, but so near them that the longest longitudinal optical waves, which the cell lacks, may reach it. The light atom with the largest share is C (76%), which is nearest to N at 1.56 Å and Ga at 1.93 Å.", "r²SCAN": 836.0, "HSE06": 834.0, "PBEsol": 809.0, "RPBE": 820.0}, {"member": "C_O–Mg_Ga(+2)", "note": "In r²SCAN it lies 35% above the host's phonon bands. The light atom with the largest share is C (66%), which is nearest to O at 1.38 Å and O at 1.41 Å.", "r²SCAN": 1094.0, "HSE06": 1144.0, "PBEsol": 1094.0, "RPBE": 1074.0}, {"member": "C_O–Si_Ga(-1)", "note": "In r²SCAN it lies 25% above the host's phonon bands. The light atom with the largest share is C (79%), which is nearest to Si at 1.76 Å and Ga at 1.95 Å.", "r²SCAN": 1010.0, "HSE06": 1011.0, "PBEsol": 986.0, "RPBE": 1015.0}, {"member": "C_O–Si_Ga(0)", "note": "In r²SCAN it lies 22% above the host's phonon bands. The light atom with the largest share is C (76%), which is nearest to Si at 1.77 Å and Ga at 1.89 Å.", "r²SCAN": 991.0, "HSE06": 991.0, "PBEsol": 973.0, "RPBE": 995.0}, {"member": "C_O–Ca_Ga(0)", "note": "In r²SCAN it lies 21% above the host's phonon bands. The light atom with the largest share is C (64%), which is nearest to O at 1.43 Å and Ga at 1.94 Å.", "r²SCAN": 981.0, "HSE06": 1047.0, "PBEsol": 1025.0, "RPBE": 993.0}, {"member": "C_O–Ti_Ga(+1)", "note": "In r²SCAN no such mode was found."}, {"member": "C_O–Ti_Ga(-1)", "note": "In r²SCAN it lies 15% above the host's phonon bands. The light atom with the largest share is C (87%), which is nearest to Ga at 1.87 Å and Ti at 1.92 Å.", "r²SCAN": 930.0, "HSE06": 930.0, "PBEsol": 907.0, "RPBE": 932.0}, {"member": "C_O–Zn_Ga(+3)", "note": "In r²SCAN it lies 85% above the host's phonon bands. The light atom with the largest share is C (73%), which is nearest to O at 1.27 Å and O at 1.29 Å.", "r²SCAN": 1497.0, "HSE06": 1542.0, "PBEsol": 1476.0, "RPBE": 1464.0}, {"member": "C_O–Zn_Ga(0)", "note": "In r²SCAN it lies 3% above the host's phonon bands, but so near them that the longest longitudinal optical waves, which the cell lacks, may reach it. The light atom with the largest share is C (62%), which is nearest to O at 1.48 Å and Ga at 1.99 Å.", "r²SCAN": 833.0, "HSE06": 927.0, "PBEsol": 862.0, "RPBE": 832.0}, {"member": "C_O–Ga_i(+1)", "note": "In r²SCAN it lies 16% above the host's phonon bands. The light atom with the largest share is C (88%), which is nearest to Ga at 1.83 Å and Ga at 1.87 Å.", "r²SCAN": 936.0, "HSE06": 932.0, "PBEsol": 907.0, "RPBE": 928.0}, {"member": "C_O–Ga_i(+3)", "note": "In r²SCAN it lies 9% above the host's phonon bands. The light atom with the largest share is C (83%), which is nearest to O at 1.55 Å and Ga at 1.89 Å.", "r²SCAN": 883.0, "HSE06": 897.0, "PBEsol": 866.0, "RPBE": 874.0}, {"member": "C_O–Ge_Ga(-1)", "note": "In r²SCAN it lies 18% above the host's phonon bands. The light atom with the largest share is C (89%), which is nearest to Ge at 1.81 Å and Ga at 1.95 Å.", "r²SCAN": 955.0, "HSE06": 955.0, "PBEsol": 926.0, "RPBE": 950.0}, {"member": "C_O–Ge_Ga(0)", "note": "In r²SCAN it lies 12% above the host's phonon bands. The light atom with the largest share is C (90%), which is nearest to Ge at 1.83 Å and Ga at 1.89 Å.", "r²SCAN": 907.0, "HSE06": 912.0, "PBEsol": 885.0, "RPBE": 900.0}, {"member": "C_O–Zr_Ga(-1)", "note": "In r²SCAN it lies 15% above the host's phonon bands. The light atom with the largest share is C (89%), which is nearest to Ga at 1.86 Å and Ga at 1.93 Å.", "r²SCAN": 928.0, "HSE06": 923.0, "PBEsol": 905.0, "RPBE": 930.0}, {"member": "C_O–Sn_Ga(+1)", "note": "In r²SCAN it lies 4% above the host's phonon bands, but so near them that the longest longitudinal optical waves, which the cell lacks, may reach it. The light atom with the largest share is C (89%), which is nearest to O at 1.58 Å and Ga at 1.94 Å.", "r²SCAN": 842.0, "HSE06": 847.0, "PBEsol": 815.0, "RPBE": 828.0}, {"member": "C_O–Sn_Ga(-1)", "note": "In r²SCAN it lies 14% above the host's phonon bands. The light atom with the largest share is C (89%), which is nearest to Ga at 1.87 Å and Ga at 1.93 Å.", "r²SCAN": 919.0, "HSE06": 915.0, "PBEsol": 892.0, "RPBE": 917.0}, {"member": "C_O–Hf_Ga(-1)", "note": "In r²SCAN it lies 15% above the host's phonon bands. The light atom with the largest share is C (89%), which is nearest to Ga at 1.85 Å and Ga at 1.92 Å.", "r²SCAN": 933.0, "HSE06": 926.0, "PBEsol": 909.0, "RPBE": 935.0}], "agreement": {"margin": 10.0, "all methods": {"on_each_member's_sign": {"agree": 27, "disagree": 0}, "on_each_pair's_order": {"agree": 312, "disagree": 10, "too_close_to_tell": 29}}, "HSE06 against r²SCAN": {"on_each_member's_sign": {"agree": 27, "disagree": 0}, "on_each_pair's_order": {"agree": 315, "disagree": 7, "too_close_to_tell": 29}, "mean_difference": 27.9, "mean_absolute_difference_as_percent_of_the_mean_size": 2.7, "mean_absolute_difference_in_changes_between_members_as_percent_of_their_mean_size": 11.2}, "PBEsol against r²SCAN": {"on_each_member's_sign": {"agree": 27, "disagree": 0}, "on_each_pair's_order": {"agree": 320, "disagree": 7, "too_close_to_tell": 24}, "mean_difference": -12.4, "mean_absolute_difference_as_percent_of_the_mean_size": 2.0, "mean_absolute_difference_in_changes_between_members_as_percent_of_their_mean_size": 7.3}, "RPBE against r²SCAN": {"on_each_member's_sign": {"agree": 27, "disagree": 0}, "on_each_pair's_order": {"agree": 324, "disagree": 0, "too_close_to_tell": 27}, "mean_difference": -10.7, "mean_absolute_difference_as_percent_of_the_mean_size": 1.3, "mean_absolute_difference_in_changes_between_members_as_percent_of_their_mean_size": 6.0}}}]}